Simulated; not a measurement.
{"material": "Pmn2₁ WTe₂(001) on Pnma Sr₂Sn(101)", "family": "metals on semiconductors and insulators", "design": {"substrate": "Sr2Sn", "film": "WTe2", "fit": 1}, "method": "One abrupt interface between two stoichiometric slabs in vacuum, at 0 K, with the film strained to the substrate. Indices are on the axes of each space group's standard setting. Each crystal was relaxed beforehand in r²SCAN+rVV10 in VASP. The learned potential PET-MAD ranked its faces and endings, and with D3 chose the arrangement, and but for magnetic metals and some other magnets set the film's thinning and inner displacements and each slab's far face, which DFT holds as they are. r²SCAN+rVV10 in our DFT code (PAW, 480 eV, dipole correction) relaxed up to 6 Å on each side of the interface, and the same atoms of each slab alone, for up to three pairs of endings. The values are those of the pair with the highest work of separation less the cost of its two cuts, which is the potential's less what the bare slabs gain in DFT. Band edges are those of the unstrained bulk crystals in HSE06, plus any spin–orbit shift from r²SCAN in VASP, lined up by the atoms' potentials in each slab's middle, and followed to the interface along any field there.", "check_against_measurements": {"summary": "The barriers were compared with published measurements on 249 pairs, whatever face was measured and with a pair's two barriers related by its measured gap, and were 0.45 eV off for electrons and 0.53 for holes (root mean square), with the largest misses on wide gaps. Their differences between two substrates under one metal beat predicting none, though for electrons only narrowly without the gaps of over 5 eV, but those between two metals on one substrate didn't: they were 0.44 eV off against 0.38, though 70% of those measured at 0.2 eV or more had the right sign. The works were compared with those of 62 pairs, mostly from liquid drops on ceramics or glass and then raised by 28% (the median by which the solid metals' calculated surface energies exceed their liquids' measured surface tensions), and were 0.76 J/m² too high on average, most of all on nitrides, SiC and diamond, and their differences were worse than predicting none (1.04 against 0.54 J/m²). The dipole is unchecked. Where two metals' barriers were calculated to differ by 0.65 eV or more, the measured difference was typically a third of that, so a ranking of metals is the calculation's, and may not hold in real contacts. The 25 electron barriers that were calculated at 0.6 eV or less, with 1.5 eV or more for holes, were 0.5 eV too low on average. About a fifth of the library was added after this comparison: most of its magnets, ordered alloys and semimetals, every crystal of over 24 atoms, and those with Pr, Nd or a noble gas. Eleven electron barriers with those metals, seven of them Cr's, were then 0.77 eV off, or 0.43 without Cr on BN, which was 2.2 eV too low. Three more were stopped unfinished.", "properties": {"electron barrier": {"bar": "missed, with an error in a change of substrate of 0.63 eV, against a bar of 0.40 and 1.31 for predicting no change", "least_change_taken_as_resolved": "0.65 eV"}, "hole barrier": {"bar": "missed, with an error in a change of substrate of 0.80 eV, against a bar of 0.40 and 1.71 for predicting no change", "least_change_taken_as_resolved": "0.8 eV"}}, "failed": {"a barrier's change between two metals on one substrate": "an error of 0.44 eV, against a bar of 0.40 and 0.38 for predicting no change", "work of separation": "an error in a change of 1.04 J/m², against a bar of 0.45 and 0.54 for predicting no change"}}, "known_limit": "Against measurements of liquid metals on crystals with a gap, this method's works of separation did worse than predicting no change. They are those of ideal, clean faces, and can be many times the measured ones, above all on diamond, SiC and nitrides.", "warnings": ["Nothing tests how far the two crystals would react in time, or whether this interface could be grown. Other faces, endings or oxygen contents can give very different values."], "caution": "Some of these results are doubtful; see the notes after them.", "substrate": {"formula": "Sr2Sn", "space_group": "Pnma", "lattice_lengths_A": [8.388, 5.35, 10.078], "face": "(101)", "cells_in_the_ending": 1, "outer_planes_before_relaxing": "Sr, Sn at 0.4 Å, Sr at 1.0 Å, Sr₂ at 1.5 Å", "on_the_relaxed_bare_face": "each element's outermost atom lies at a depth of 0.0 Å for Sr and 0.6 Å for Sn", "hse06_gap_eV": 0.53, "r2scan_rvv10_gap_without_spin_orbit_coupling_eV": 0.47, "spin_orbit_coupling_included": true, "bare_ionisation_energy_eV": 3.19, "bare_electron_affinity_eV": 2.66}, "film": {"formula": "WTe2", "space_group": "Pmn2_1", "lattice_lengths_A": [3.497, 6.279, 14.387], "face": "(001)", "cells_in_the_ending": 1, "outer_planes_before_relaxing": "Te, Te at 0.6 Å, W₂ at 2.1 Å", "on_the_relaxed_bare_face": "each element's outermost atom lies at a depth of 0.0 Å for Te and 1.9 Å for W", "note": "The lattice lengths are the unstrained crystal's, and the bare levels the strained film's.", "bare_work_function_eV": 4.64}, "fit": "6 cells of WTe₂(001) on 2 of Sr₂Sn(101), with [100] along [010], in 140.3 Å² and 168 atoms; the film is strained by +4.4% and +2.0% in the plane and −3.1% along its normal", "values": {"electron_barrier_eV": 0.31, "hole_barrier_eV": 0.22, "work_of_separation_J_per_m2": 1.05, "shortest_distance_across_A": 3.0, "interface_dipole_eV": 1.67}, "standard_errors": {"work_of_separation_J_per_m2": 0.07, "electron_barrier_eV": 0.07, "hole_barrier_eV": 0.07, "interface_dipole_eV": 0.1, "shortest_distance_across_A": 0.05}, "definitions": {"electron_barrier_eV": "The substrate's conduction edge less the Fermi level.", "hole_barrier_eV": "The Fermi level less the substrate's valence edge.", "work_of_separation_J_per_m2": "The energy to part the interface into two relaxed slabs, with the film still strained.", "shortest_distance_across_A": "The shortest distance between an atom of the substrate and one of the film.", "interface_dipole_eV": "How far joining raises the film's levels against the substrate's, from where a common vacuum level puts them.", "standard_errors": "Rough allowances for tied endings, a field in a slab, charge in r²SCAN's bands or a semimetal's gap on the k-mesh. They aren't statistical, and leave out the method's own error."}, "search": ["the learned potential PET-MAD, with D3's dispersion, relaxed 32 placings of 2 pairs of endings, and has a work of separation of 1.09 J/m² for this one", "Sr₂Sn ends, before relaxing and in one cell of its face, in Sr, Sn at 0.4 Å, Sr at 1.0 Å, Sr₂ at 1.5 Å", "WTe₂ ends, before relaxing and in one cell of its face, in Te, Te at 0.6 Å, W₂ at 2.1 Å"], "other_endings": ["in the same DFT with Sr₂Sn ending in SrSn, Sr at 0.4 Å, Sr at 0.8 Å, Sn at 1.4 Å, which ranks 0.06 J/m² behind: electron barrier 0.18 eV, hole barrier 0.35 eV, dipole +1.87 eV and work of separation 0.90 J/m², with a bare ionisation energy of 3.13 eV for Sr₂Sn and Te–Sn nearest across (its joined cell's furthest atom, of Sn, moved 1.75 Å; less sure, for a rearranged joined cell)", "another pair of endings ties with the first, in this ranking or in the potential's alone, so its values could have come first"], "bonding": "shortest distance across 3.00 Å (Te–Sn, the film's atom first); contacts within 1.17 times their covalent radii and 0.7 Å of both atoms' shortest: Te–Sn 1.4 per nm² at 3.00–3.03 Å, Te–Sr 10.7 per nm² at 3.08–3.55 Å", "structure": {"cell_A": [[10.701, 0.0, 0.0], [0.0, 13.112, 0.0], [0.0, 0.0, 50.4]], "symbols": "Sr Sn Sr Sr Sr Sn Sn Sr Sr Sr Sn Sr Sr Sn Sr Sr Sr Sn Sn Sr Sr Sr Sn Sr Sr Sn Sr Sr Sr Sn Sn Sr Sr Sr Sn Sr Sr Sn Sr Sr Sr Sn Sn Sr Sr Sr Sn Sr Sr Sn Sr Sr Sr Sn Sn Sr Sr Sr Sn Sr Sr Sn Sr Sr Sr Sn Sn Sr Sr Sr Sn Sr Sr Sn Sr Sr Sr Sn Sn Sr Sr Sr Sn Sr Sr Sn Sr Sr Sr Sn Sn Sr Sr Sr Sn Sr Te Te W W Te Te Te Te W W Te Te Te Te W W Te Te Te Te W W Te Te Te Te W W Te Te Te Te W W Te Te Te Te W W Te Te Te Te W W Te Te Te Te W W Te Te Te Te W W Te Te Te Te W W Te Te Te Te W W Te Te", "substrate_atoms": 96, "positions_from_the_learned_potential_A": [[1.33, 10.57, 6.68], [4.02, 3.38, 7.31], [1.34, 5.2, 7.09], [4.01, 8.04, 8.22], [1.34, 1.42, 8.05], [4.01, 11.55, 8.36], [1.34, 7.3, 10.12], [4.01, 4.49, 10.33], [1.34, 10.86, 10.61], [4.01, 0.65, 10.91], [1.34, 2.47, 11.59], [4.01, 8.27, 11.97], [1.34, 5.45, 13.03], [4.01, 11.25, 13.42], [1.34, 0.04, 13.98], [4.01, 2.89, 14.42], [1.34, 9.22, 14.69], [4.01, 6.35, 14.79], [1.34, 2.0, 16.65], [4.01, 12.25, 16.75], [1.34, 5.46, 17.03], [4.01, 8.32, 17.47], [1.34, 10.21, 18.03], [4.01, 2.9, 18.42], [1.34, 0.08, 19.48], [4.01, 5.89, 19.86], [1.34, 7.78, 20.43], [4.01, 10.63, 20.87], [1.34, 3.85, 21.14], [4.01, 0.99, 21.24], [1.34, 9.75, 23.1], [4.01, 6.88, 23.2], [1.34, 0.1, 23.48], [4.01, 2.95, 23.91], [1.34, 4.85, 24.48], [4.01, 10.65, 24.86], [1.34, 7.83, 25.93], [4.01, 0.53, 26.28], [1.32, 2.39, 26.99], [4.02, 5.37, 27.02], [1.21, 11.63, 27.39], [4.01, 8.94, 27.73], [1.36, 4.99, 29.0], [4.01, 2.2, 29.64], [1.51, 8.4, 29.89], [3.99, 11.59, 29.86], [1.3, 0.18, 30.21], [4.0, 5.72, 30.81], [6.68, 10.57, 6.68], [9.37, 3.38, 7.31], [6.69, 5.2, 7.09], [9.36, 8.04, 8.22], [6.69, 1.42, 8.05], [9.36, 11.55, 8.36], [6.69, 7.3, 10.12], [9.36, 4.49, 10.33], [6.69, 10.86, 10.61], [9.36, 0.65, 10.91], [6.69, 2.47, 11.59], [9.36, 8.27, 11.97], [6.69, 5.45, 13.03], [9.36, 11.25, 13.42], [6.69, 0.04, 13.98], [9.36, 2.89, 14.42], [6.69, 9.22, 14.69], [9.36, 6.35, 14.79], [6.69, 2.0, 16.65], [9.36, 12.25, 16.75], [6.69, 5.46, 17.03], [9.36, 8.32, 17.47], [6.69, 10.21, 18.03], [9.36, 2.9, 18.42], [6.69, 0.08, 19.48], [9.36, 5.89, 19.86], [6.69, 7.78, 20.43], [9.36, 10.63, 20.87], [6.69, 3.85, 21.14], [9.36, 0.99, 21.24], [6.69, 9.75, 23.1], [9.36, 6.88, 23.2], [6.69, 0.1, 23.48], [9.36, 2.95, 23.91], [6.69, 4.85, 24.48], [9.36, 10.65, 24.86], [6.69, 7.83, 25.93], [9.36, 0.56, 26.28], [6.69, 2.39, 26.98], [9.35, 5.32, 27.0], [6.8, 11.64, 27.41], [9.37, 8.93, 27.95], [6.67, 4.97, 29.02], [9.33, 2.2, 30.04], [6.52, 8.37, 29.86], [9.35, 11.35, 30.54], [6.68, 0.16, 30.26], [9.38, 6.02, 30.55], [3.99, 7.16, 43.72], [2.2, 3.92, 43.13], [2.21, 6.52, 41.79], [3.99, 8.86, 41.61], [3.99, 4.9, 40.3], [2.2, 8.22, 39.68], [2.23, 4.25, 36.79], [3.98, 7.55, 36.22], [3.97, 4.95, 34.84], [2.0, 2.62, 34.62], [2.22, 6.63, 33.33], [4.0, 3.14, 32.84], [3.99, 0.61, 43.72], [2.2, 10.47, 43.13], [2.21, 13.08, 41.79], [3.99, 2.3, 41.61], [3.99, 11.46, 40.3], [2.2, 1.66, 39.68], [2.23, 10.94, 36.66], [3.95, 1.04, 35.98], [3.87, 11.57, 34.6], [2.4, 9.16, 34.64], [2.07, 0.07, 33.17], [3.96, 9.8, 32.53], [7.56, 7.16, 43.72], [5.77, 3.92, 43.13], [5.77, 6.52, 41.79], [7.55, 8.86, 41.61], [7.56, 4.9, 40.3], [5.77, 8.22, 39.68], [5.73, 4.24, 36.79], [7.43, 7.67, 36.21], [7.39, 5.01, 34.85], [5.97, 2.6, 34.65], [5.74, 6.63, 33.34], [7.58, 3.41, 32.67], [7.56, 0.61, 43.72], [5.77, 10.47, 43.13], [5.77, 13.08, 41.79], [7.55, 2.3, 41.61], [7.56, 11.46, 40.3], [5.77, 1.66, 39.68], [5.74, 11.02, 36.55], [7.63, 1.02, 36.17], [7.75, 11.56, 34.77], [5.54, 9.17, 34.61], [5.9, 0.01, 33.24], [7.53, 9.71, 32.81], [0.42, 7.16, 43.72], [9.34, 3.92, 43.13], [9.34, 6.52, 41.79], [0.42, 8.86, 41.61], [0.42, 4.9, 40.3], [9.34, 8.22, 39.68], [9.33, 4.41, 36.68], [0.53, 7.65, 36.22], [0.57, 5.02, 34.84], [9.35, 2.67, 34.62], [9.33, 6.62, 33.61], [0.39, 3.44, 32.65], [0.42, 0.61, 43.72], [9.34, 10.47, 43.13], [9.34, 13.08, 41.79], [0.42, 2.3, 41.61], [0.42, 11.46, 40.3], [9.34, 1.66, 39.68], [9.37, 10.94, 36.81], [0.39, 1.02, 36.17], [0.37, 11.56, 34.79], [9.32, 9.19, 34.78], [9.36, 0.11, 33.3], [0.42, 9.71, 32.83]], "relaxed_positions_A": [[1.33, 10.57, 6.68], [4.02, 3.38, 7.31], [1.34, 5.2, 7.09], [4.01, 8.04, 8.22], [1.34, 1.42, 8.05], [4.01, 11.55, 8.36], [1.34, 7.3, 10.12], [4.01, 4.49, 10.33], [1.34, 10.86, 10.61], [4.01, 0.65, 10.91], [1.34, 2.47, 11.59], [4.01, 8.27, 11.97], [1.34, 5.45, 13.03], [4.01, 11.25, 13.42], [1.34, 0.04, 13.98], [4.01, 2.89, 14.42], [1.34, 9.22, 14.69], [4.01, 6.35, 14.79], [1.34, 2.0, 16.65], [4.01, 12.25, 16.75], [1.34, 5.46, 17.03], [4.01, 8.32, 17.47], [1.34, 10.21, 18.03], [4.01, 2.9, 18.42], [1.34, 0.08, 19.48], [4.01, 5.89, 19.86], [1.34, 7.78, 20.43], [4.01, 10.63, 20.87], [1.34, 3.85, 21.14], [4.01, 0.99, 21.24], [1.34, 9.75, 23.1], [4.01, 6.88, 23.2], [1.34, 0.1, 23.48], [4.01, 2.95, 23.91], [1.34, 4.85, 24.48], [4.01, 10.65, 24.86], [1.34, 7.83, 25.93], [4.01, 0.52, 26.32], [1.31, 2.38, 26.97], [4.01, 5.35, 27.06], [1.19, 11.63, 27.46], [4.02, 8.85, 27.75], [1.38, 4.87, 29.09], [4.02, 2.11, 29.66], [1.41, 8.2, 29.86], [3.98, 11.38, 29.94], [1.35, 0.07, 30.35], [4.02, 5.63, 30.98], [6.68, 10.57, 6.68], [9.37, 3.38, 7.31], [6.69, 5.2, 7.09], [9.36, 8.04, 8.22], [6.69, 1.42, 8.05], [9.36, 11.55, 8.36], [6.69, 7.3, 10.12], [9.36, 4.49, 10.33], [6.69, 10.86, 10.61], [9.36, 0.65, 10.91], [6.69, 2.47, 11.59], [9.36, 8.27, 11.97], [6.69, 5.45, 13.03], [9.36, 11.25, 13.42], [6.69, 0.04, 13.98], [9.36, 2.89, 14.42], [6.69, 9.22, 14.69], [9.36, 6.35, 14.79], [6.69, 2.0, 16.65], [9.36, 12.25, 16.75], [6.69, 5.46, 17.03], [9.36, 8.32, 17.47], [6.69, 10.21, 18.03], [9.36, 2.9, 18.42], [6.69, 0.08, 19.48], [9.36, 5.89, 19.86], [6.69, 7.78, 20.43], [9.36, 10.63, 20.87], [6.69, 3.85, 21.14], [9.36, 0.99, 21.24], [6.69, 9.75, 23.1], [9.36, 6.88, 23.2], [6.69, 0.1, 23.48], [9.36, 2.95, 23.91], [6.69, 4.85, 24.48], [9.36, 10.65, 24.86], [6.69, 7.83, 25.93], [9.36, 0.54, 26.27], [6.7, 2.39, 26.94], [9.36, 5.33, 27.06], [6.81, 11.64, 27.49], [9.36, 8.91, 27.9], [6.64, 4.84, 29.09], [9.34, 1.98, 30.01], [6.61, 8.23, 29.93], [9.32, 11.26, 30.65], [6.62, 0.02, 30.45], [9.35, 5.62, 30.71], [4.11, 7.21, 43.81], [2.32, 3.97, 43.22], [2.32, 6.57, 41.88], [4.1, 8.9, 41.7], [4.1, 4.95, 40.39], [2.32, 8.27, 39.77], [2.26, 4.23, 36.86], [4.02, 7.5, 36.29], [3.88, 4.93, 34.85], [2.05, 2.61, 34.69], [2.23, 6.63, 33.46], [4.11, 3.05, 32.93], [4.11, 0.66, 43.81], [2.32, 10.52, 43.22], [2.32, 13.12, 41.88], [4.1, 2.35, 41.7], [4.1, 11.5, 40.39], [2.32, 1.71, 39.77], [2.33, 10.95, 36.81], [4.07, 1.07, 36.01], [3.91, 11.51, 34.73], [2.32, 9.18, 34.75], [2.18, 0.04, 33.26], [4.05, 9.69, 32.7], [7.68, 7.21, 43.81], [5.89, 3.97, 43.22], [5.89, 6.57, 41.88], [7.67, 8.9, 41.7], [7.67, 4.95, 40.39], [5.89, 8.27, 39.77], [5.87, 4.34, 36.67], [7.64, 7.66, 36.26], [7.82, 4.98, 34.88], [6.15, 2.57, 34.69], [5.85, 6.53, 33.48], [7.73, 3.33, 32.71], [7.68, 0.66, 43.81], [5.89, 10.52, 43.22], [5.89, 13.12, 41.88], [7.67, 2.35, 41.7], [7.67, 11.5, 40.39], [5.89, 1.71, 39.77], [5.84, 11.0, 36.64], [7.73, 1.0, 36.26], [7.92, 11.52, 34.89], [5.63, 9.11, 34.77], [6.01, -0.08, 33.38], [7.67, 9.62, 33.02], [0.54, 7.21, 43.81], [9.46, 3.97, 43.22], [9.46, 6.57, 41.88], [0.54, 8.9, 41.7], [0.54, 4.95, 40.39], [9.45, 8.27, 39.77], [9.45, 4.33, 36.89], [0.59, 7.56, 36.4], [0.5, 4.96, 34.93], [9.47, 2.66, 34.73], [9.51, 6.72, 33.59], [0.47, 3.34, 32.69], [0.54, 0.66, 43.81], [9.46, 10.52, 43.22], [9.46, 13.12, 41.88], [0.54, 2.35, 41.7], [0.54, 11.5, 40.39], [9.45, 1.71, 39.77], [9.51, 10.91, 36.95], [0.5, 1.01, 36.28], [0.51, 11.53, 34.9], [9.65, 9.18, 34.88], [9.48, 0.06, 33.41], [0.55, 9.76, 32.82]], "largest_force_eV_per_A": 0.067}, "notes_on_the_results": {"warnings": ["Alone, the slab of Sr₂Sn has states deep in its gap, as a face that isn't fully reconstructed does. Its bare levels, the dipole and the work may therefore be far from a real surface's, and so may the line-up where the crystals hardly bond.", "WTe₂ has few states at its Fermi level, which its faces, strain or doping can therefore move, and it's calculated without spin–orbit coupling."]}, "run_times": ["structure search with the learned potential PET-MAD and D3 (168 atoms): 323 s on 16 vCPUs (AMD EPYC).", "r²SCAN+rVV10 potentials and edges of a bulk crystal in our DFT code (12 atoms): 5 s on 16 vCPUs (AMD EPYC).", "HSE06 band edges of a bulk crystal in our DFT code (12 atoms): 15 s on 16 vCPUs (Intel Xeon).", "r²SCAN+rVV10 relaxation of a slab in our DFT code, 5 runs (72 to 168 atoms): 199 to 2,915 s each on 16 vCPUs (AMD EPYC, Intel Xeon).", "r²SCAN+rVV10 single point of a slab in our DFT code, 4 runs (96 to 168 atoms): 123 to 618 s each on 60 vCPUs (AMD EPYC, Intel Xeon).", "r²SCAN+rVV10 single point of a slab in our DFT code (72 atoms): 113 s on 16 vCPUs (AMD EPYC)."]}